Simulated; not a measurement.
{"material": "F-43m ZnS(110) on P-4m2 InGaP₂(001) [zincblende (100)]", "family": "junctions of semiconductors and insulators", "design": {"substrate": "InGaP2", "film": "ZnS", "fit": 1}, "method": "One abrupt interface between two stoichiometric slabs in vacuum, at 0 K, with the film strained to the substrate. Indices are on the axes of each space group's standard setting. Each crystal was relaxed beforehand in r²SCAN+rVV10 in VASP. The learned potential PET-MAD ranked its faces and endings, and with D3 chose the arrangement, and but for magnetic metals and some other magnets set the film's thinning and inner displacements and each slab's far face, which DFT holds as they are. r²SCAN+rVV10 in our DFT code (PAW, 480 eV, dipole correction) relaxed up to 6 Å on each side of the interface, and the same atoms of each slab alone, for up to three pairs of endings. The values are those of the pair with the highest work of separation less the cost of its two cuts, which is the potential's less what the bare slabs gain in DFT. Band edges are those of the unstrained bulk crystals in HSE06, plus any spin–orbit shift from r²SCAN in VASP, lined up by the atoms' potentials in each slab's middle, and followed to the interface along any field there.", "check_against_measurements": {"summary": "The valence offsets were compared with published measurements on 103 pairs, whatever face was measured, and the conduction offsets on 40, many of them derived from measured gaps. They were 0.91 and 0.93 eV off (root mean square). Half of the valence offsets were within 0.38 eV, but 19 missed by over 1 eV, and the worst by 3.9 eV. Sorted afterwards, those with a face that is said to be made neutral by a partly filled plane, or with a warning of a field, did no better than predicting no change, and those with a gap of over 6 eV were about 1.2 eV off. The work and the dipole are unchecked. About a fifth of the library was added after this comparison: most of its magnets, ordered alloys and semimetals, every crystal of over 24 atoms, and those with Pr, Nd or a noble gas.", "properties": {"valence offset": {"bar": "missed, with a mean error in a change of 0.92 eV, against a bar of 0.35 and 1.76 for predicting no change", "least_change_taken_as_resolved": "0.95 eV"}, "conduction offset": {"bar": "missed, with a mean error in a change of 0.70 eV, against a bar of 0.35 and 1.42 for predicting no change", "least_change_taken_as_resolved": "0.95 eV"}}}, "warnings": ["Under this face, InGaP₂'s ordered cell has planes with unlike shares of In and Ga, where a random alloy's are alike. So its bare levels and the values belong to this ordering and ending, and needn't be the alloy's.", "InGaP₂ is a small ordered cell, which stands for a crystal whose mixed atoms are usually disordered. Its gap and band edges may differ from a random one's by a few tenths of an eV.", "Nothing tests how far the two crystals would react in time, or whether this interface could be grown. Other faces, endings or oxygen contents can give very different values."], "caution": "Some of these results are doubtful; see the notes after them.", "substrate": {"formula": "InGaP2", "space_group": "P-4m2", "lattice_lengths_A": [3.985, 3.985, 5.709], "face": "(001)", "cells_in_the_ending": 2, "outer_planes_before_relaxing": "Ga, P₂ at 1.3 Å, In₂ at 2.9 Å", "on_the_relaxed_bare_face": "each element's outermost atom lies at a depth of 0.0 Å for Ga, 0.1 Å for P and 1.7 Å for In", "hse06_gap_eV": 1.78, "r2scan_rvv10_gap_without_spin_orbit_coupling_eV": 1.39, "spin_orbit_coupling_included": true, "bare_ionisation_energy_eV": 5.33, "bare_electron_affinity_eV": 3.55}, "film": {"formula": "ZnS", "space_group": "F-43m", "lattice_lengths_A": [5.37, 5.37, 5.37], "face": "(110)", "cells_in_the_ending": 1, "outer_planes_before_relaxing": "ZnS, ZnS at 1.9 Å", "on_the_relaxed_bare_face": "each element's outermost atom lies at a depth of 0.0 Å for S and 0.6 Å for Zn", "note": "The lattice lengths are the unstrained crystal's, and the bare levels the strained film's.", "hse06_gap_eV": 3.4, "r2scan_rvv10_gap_without_spin_orbit_coupling_eV": 2.7, "spin_orbit_coupling_included": true, "bare_ionisation_energy_eV": 6.8, "bare_electron_affinity_eV": 3.39}, "fit": "3 cells of ZnS(110) on 4 of InGaP₂(001), with [001] along [110], in 63.5 Å² and 124 atoms; the film is strained by +4.9% and −1.1% in the plane and −1.8% along its normal", "values": {"valence_offset_eV": -0.87, "conduction_offset_eV": 0.76, "work_of_separation_J_per_m2": 0.55, "shortest_distance_across_A": 2.26, "interface_dipole_eV": 0.6, "alignment": "straddling (type I), with the lower conduction edge in InGaP₂ and the higher valence edge in InGaP₂"}, "standard_errors": {"work_of_separation_J_per_m2": 0.03, "interface_dipole_eV": 0.21, "shortest_distance_across_A": 0.04}, "definitions": {"valence_offset_eV": "The film's valence edge less the substrate's.", "conduction_offset_eV": "The film's conduction edge less the substrate's.", "work_of_separation_J_per_m2": "The energy to part the interface into two relaxed slabs, with the film still strained.", "shortest_distance_across_A": "The shortest distance between an atom of the substrate and one of the film.", "interface_dipole_eV": "How far joining raises the film's levels against the substrate's, from where a common vacuum level puts them.", "standard_errors": "Rough allowances for tied endings, a field in a slab, charge in r²SCAN's bands or a semimetal's gap on the k-mesh. They aren't statistical, and leave out the method's own error."}, "search": ["the learned potential PET-MAD, with D3's dispersion, relaxed 32 placings of 2 pairs of endings, and has a work of separation of 0.59 J/m² for this one", "InGaP₂(001) is made neutral by a partly filled outer plane, and ends, before relaxing and in 2 cells of its face, in Ga, P₂ at 1.3 Å, In₂ at 2.9 Å", "ZnS ends, before relaxing and in one cell of its face, in ZnS, ZnS at 1.9 Å", "InGaP₂'s indices are on its ordered cell's axes, and its (001) is the (100) face of its parent zincblende"], "other_endings": ["in the same DFT with InGaP₂ ending in In, P₂ at 1.5 Å, Ga₂ at 2.9 Å, which ranks 0.01 J/m² behind: valence offset −0.87 eV, conduction offset +0.76 eV, dipole +1.03 eV and work of separation 0.61 J/m², with a bare ionisation energy of 4.91 eV for InGaP₂ and Zn–P nearest across (its joined cell's furthest atom, of Zn, moved 1.31 Å; less sure, for a rearranged joined cell)", "another pair of endings ties with the first, in this ranking or in the potential's alone, so its values could have come first"], "bonding": "shortest distance across 2.26 Å (S–Ga, the film's atom first); contacts within 1.17 times their covalent radii and 0.7 Å of both atoms' shortest: S–Ga 3.1 per nm² at 2.26–2.30 Å, Zn–P 4.7 per nm² at 2.47–2.63 Å", "structure": {"cell_A": [[3.985, 3.985, 0.0], [-7.969, 7.969, 0.0], [0.0, 0.0, 53.76]], "symbols": "Ga P P In In P P Ga Ga P P In In P P Ga Ga P P In In P P Ga Ga P P In In P P Ga Ga P P In In P P Ga Ga P P In In P P Ga Ga P P In In P P Ga Ga P P In In P P Ga Zn S Zn S Zn S Zn S Zn S Zn S Zn S Zn S Zn S Zn S Zn S Zn S Zn S Zn S Zn S Zn S Zn S Zn S Zn S Zn S Zn S Zn S Zn S Zn S Zn S Zn S Zn S Zn S Zn S Zn S", "substrate_atoms": 64, "positions_from_the_learned_potential_A": [[-1.99, 5.98, 7.04], [1.99, 4.18, 7.13], [-1.99, 3.79, 7.13], [-3.99, 11.95, 8.77], [-0.0, 3.98, 8.77], [0.0, 5.97, 10.33], [-0.0, 1.99, 10.33], [-1.99, 5.98, 11.63], [-1.99, 1.99, 11.63], [1.99, 3.98, 12.93], [-1.99, 3.98, 12.93], [0.0, 0.0, 14.48], [0.0, 3.98, 14.48], [0.0, 5.98, 16.03], [0.0, 1.99, 16.03], [-1.99, 5.98, 17.34], [-1.99, 1.99, 17.34], [1.99, 3.98, 18.64], [-1.99, 3.98, 18.64], [0.0, 0.0, 20.19], [0.0, 3.98, 20.19], [0.0, 5.98, 21.74], [0.0, 1.99, 21.74], [-1.99, 5.98, 23.04], [-1.99, 1.99, 23.04], [2.01, 3.99, 24.27], [-2.04, 3.98, 24.39], [0.02, 0.1, 25.79], [0.04, 3.89, 25.8], [-0.04, 5.79, 27.43], [0.3, 2.0, 27.5], [2.13, 5.64, 28.06], [-5.98, 9.96, 7.04], [-1.99, 8.16, 7.13], [-5.98, 7.78, 7.13], [-0.0, 7.97, 8.77], [-3.99, 7.97, 8.77], [-3.98, 9.96, 10.33], [-3.99, 5.97, 10.33], [1.99, 1.99, 11.63], [-5.98, 5.98, 11.63], [-1.99, 7.97, 12.93], [-5.98, 7.97, 12.93], [-3.98, 3.98, 14.48], [-3.98, 7.97, 14.48], [-3.98, 9.96, 16.03], [-3.98, 5.98, 16.03], [1.99, 1.99, 17.34], [-5.98, 5.98, 17.34], [-1.99, 7.97, 18.64], [-5.98, 7.97, 18.64], [-3.98, 3.98, 20.19], [-3.98, 7.97, 20.19], [-3.98, 9.96, 21.74], [-3.98, 5.98, 21.74], [1.99, 1.99, 23.04], [-5.98, 5.98, 23.04], [-1.95, 7.98, 24.42], [-5.95, 7.96, 24.3], [-3.97, 3.99, 26.1], [-4.01, 7.91, 25.89], [-4.31, 10.03, 27.23], [-4.02, 6.14, 27.76], [-2.27, 10.02, 28.24], [-3.34, 4.44, 46.15], [-3.89, 6.54, 46.72], [-0.29, 4.83, 44.84], [-0.62, 7.15, 44.75], [-3.6, 4.18, 42.87], [-1.28, 3.85, 42.91], [-2.95, 7.49, 41.03], [-0.63, 7.15, 41.03], [-3.61, 4.17, 39.17], [-3.95, 6.49, 39.17], [-0.29, 4.83, 37.31], [-0.63, 7.15, 37.31], [-3.61, 4.17, 35.44], [-1.29, 3.83, 35.44], [-0.3, 4.78, 33.54], [-0.64, 7.1, 33.66], [-3.69, 4.16, 31.84], [-1.34, 3.82, 31.63], [-0.3, 5.11, 29.96], [-0.73, 7.32, 30.0], [-5.99, 7.1, 46.15], [-6.55, 9.19, 46.72], [-2.94, 7.49, 44.84], [-3.28, 9.81, 44.75], [-6.26, 6.83, 42.87], [-3.93, 6.5, 42.91], [-5.6, 10.15, 41.03], [-3.28, 9.81, 41.03], [-6.27, 6.83, 39.17], [-6.6, 9.15, 39.17], [-2.95, 7.49, 37.31], [-3.28, 9.81, 37.31], [-6.27, 6.83, 35.44], [-3.95, 6.49, 35.44], [-2.93, 7.52, 33.61], [-3.33, 9.82, 33.64], [-6.24, 6.87, 31.86], [-3.97, 6.46, 31.82], [-3.0, 7.15, 29.84], [-3.28, 9.58, 30.21], [-0.68, 1.78, 46.15], [-1.24, 3.88, 46.72], [-5.6, 10.15, 44.84], [2.03, 4.5, 44.75], [-0.94, 1.52, 42.87], [-6.59, 9.16, 42.91], [-0.29, 4.83, 41.03], [2.03, 4.5, 41.03], [-0.95, 1.51, 39.17], [-1.29, 3.83, 39.17], [-5.6, 10.15, 37.31], [2.03, 4.5, 37.31], [-0.95, 1.51, 35.44], [-6.6, 9.15, 35.44], [-5.65, 10.13, 33.5], [2.04, 4.5, 33.55], [-0.87, 1.52, 31.72], [-6.55, 9.15, 31.51], [-5.55, 10.12, 29.38], [1.95, 4.41, 29.98]], "relaxed_positions_A": [[-1.99, 5.98, 7.04], [1.99, 4.18, 7.13], [-1.99, 3.79, 7.13], [-3.99, 11.95, 8.77], [-0.0, 3.98, 8.77], [0.0, 5.97, 10.33], [-0.0, 1.99, 10.33], [-1.99, 5.98, 11.63], [-1.99, 1.99, 11.63], [1.99, 3.98, 12.93], [-1.99, 3.98, 12.93], [0.0, 0.0, 14.48], [0.0, 3.98, 14.48], [0.0, 5.98, 16.03], [0.0, 1.99, 16.03], [-1.99, 5.98, 17.34], [-1.99, 1.99, 17.34], [1.99, 3.98, 18.64], [-1.99, 3.98, 18.64], [0.0, 0.0, 20.19], [0.0, 3.98, 20.19], [0.0, 5.98, 21.74], [0.0, 1.99, 21.74], [-1.99, 5.98, 23.04], [-1.99, 1.99, 23.04], [2.01, 3.99, 24.27], [-2.05, 3.98, 24.4], [0.02, 0.1, 25.8], [0.04, 3.89, 25.81], [-0.06, 5.79, 27.43], [0.29, 1.99, 27.52], [2.12, 5.64, 28.06], [-5.98, 9.96, 7.04], [-1.99, 8.16, 7.13], [-5.98, 7.78, 7.13], [-0.0, 7.97, 8.77], [-3.99, 7.97, 8.77], [-3.98, 9.96, 10.33], [-3.99, 5.97, 10.33], [1.99, 1.99, 11.63], [-5.98, 5.98, 11.63], [-1.99, 7.97, 12.93], [-5.98, 7.97, 12.93], [-3.98, 3.98, 14.48], [-3.98, 7.97, 14.48], [-3.98, 9.96, 16.03], [-3.98, 5.98, 16.03], [1.99, 1.99, 17.34], [-5.98, 5.98, 17.34], [-1.99, 7.97, 18.64], [-5.98, 7.97, 18.64], [-3.98, 3.98, 20.19], [-3.98, 7.97, 20.19], [-3.98, 9.96, 21.74], [-3.98, 5.98, 21.74], [1.99, 1.99, 23.04], [-5.98, 5.98, 23.04], [-1.95, 7.98, 24.42], [-5.95, 7.96, 24.31], [-3.98, 3.99, 26.11], [-4.01, 7.9, 25.89], [-4.29, 10.02, 27.22], [-4.01, 6.14, 27.77], [-2.26, 10.02, 28.25], [-3.33, 4.45, 46.16], [-3.89, 6.54, 46.73], [-0.28, 4.84, 44.85], [-0.62, 7.16, 44.76], [-3.6, 4.18, 42.88], [-1.27, 3.85, 42.92], [-2.94, 7.5, 41.04], [-0.62, 7.16, 41.04], [-3.61, 4.18, 39.18], [-3.94, 6.5, 39.18], [-0.28, 4.84, 37.32], [-0.62, 7.16, 37.32], [-3.61, 4.18, 35.45], [-1.29, 3.84, 35.45], [-0.3, 4.79, 33.54], [-0.64, 7.1, 33.67], [-3.68, 4.17, 31.85], [-1.34, 3.82, 31.64], [-0.31, 5.11, 29.96], [-0.71, 7.33, 30.01], [-5.99, 7.1, 46.16], [-6.55, 9.2, 46.73], [-2.94, 7.5, 44.85], [-3.27, 9.82, 44.76], [-6.25, 6.84, 42.88], [-3.93, 6.51, 42.92], [-5.6, 10.15, 41.04], [-3.28, 9.82, 41.04], [-6.26, 6.83, 39.18], [-6.6, 9.15, 39.18], [-2.94, 7.5, 37.32], [-3.28, 9.82, 37.32], [-6.26, 6.83, 35.45], [-3.94, 6.5, 35.45], [-2.92, 7.53, 33.62], [-3.32, 9.82, 33.66], [-6.24, 6.87, 31.88], [-3.97, 6.47, 31.83], [-2.99, 7.16, 29.86], [-3.28, 9.59, 30.22], [-0.67, 1.79, 46.16], [-1.23, 3.89, 46.73], [-5.6, 10.15, 44.85], [2.04, 4.5, 44.76], [-0.94, 1.53, 42.88], [-6.58, 9.16, 42.92], [-0.28, 4.84, 41.04], [2.03, 4.5, 41.04], [-0.95, 1.52, 39.18], [-1.29, 3.84, 39.18], [-5.6, 10.15, 37.32], [2.03, 4.5, 37.32], [-0.95, 1.52, 35.45], [-6.6, 9.15, 35.45], [-5.65, 10.13, 33.5], [2.04, 4.5, 33.56], [-0.87, 1.52, 31.72], [-6.55, 9.16, 31.52], [-5.53, 10.13, 29.36], [1.94, 4.4, 29.98]], "largest_force_eV_per_A": 0.016}, "notes_on_the_results": {"known_limit": "Our DFT code often warns that a k-mesh, which is shifted off Γ, lacks the crystal's symmetry. For 107 bulk crystals with that warning, the HSE06 gaps were within 0.1 eV of VASP's. Its effect on the slabs is untested. ", "warnings": ["InGaP₂'s bare levels, and so the dipole, are those of its partly filled plane, and may be far from a real surface's. So may the line-up, where the crystals hardly bond."]}, "run_times": ["structure search with the learned potential PET-MAD and D3 (124 atoms): 257 s on 16 vCPUs (AMD EPYC).", "r²SCAN+rVV10 potentials and edges of a bulk crystal in our DFT code, 2 runs (2 to 4 atoms): 4 to 5 s each on 16 vCPUs (AMD EPYC).", "HSE06 band edges of a bulk crystal in our DFT code, 2 runs (2 to 4 atoms): 8 to 9 s each on 16 vCPUs (AMD EPYC, Intel Xeon).", "r²SCAN+rVV10 relaxation of a slab in our DFT code, 5 runs (60 to 124 atoms): 36 to 174 s each on 16 vCPUs (AMD EPYC).", "r²SCAN+rVV10 single point of a slab in our DFT code, 5 runs (60 to 124 atoms): 23 to 166 s each on 16 vCPUs (AMD EPYC, Intel Xeon)."]}